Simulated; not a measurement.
{"formula": "FrKTe4", "space_group": "P4/mmm", "property": "plasma frequency and Fermi velocity", "method": {"name": "r²SCAN+rVV10", "program": "The DFT code and BoltzTraP2 26.3.1", "known_error": "In our tests on 28 metals, its plasma frequencies missed the measured ones by 13% in the median and were mostly too high, most of all in the magnets Fe and FeSn, at 1.7 and 2.6 times the measured."}, "notes": ["BoltzTraP2 interpolated the bands from 576 irreducible k-points. The sums over the Fermi surface are at 300 K, without spin–orbit coupling. The plasma frequency is Drude's, unscreened. All electrons are taken to have one mean free path λ, which isn't calculated. Correlations that make electrons heavier are left out.", "The remaining notes are on the crystal's structure and ground state.", "Nearly all the compounds of Fr from which the hull is built are copies of like elements' compounds, so a missing competing phase is likelier than usual."], "structure": {"cell": {"a": 4.489, "c": 12.013}, "sites": [["Fr", "1a", 0, 0, 0], ["K", "1d", 0.5, 0.5, 0.5], ["Te", "4i", 0, 0.5, 0.2683]], "relaxed_in": "r²SCAN+rVV10", "starting_structure": "a guess, made by putting other elements into another crystal's structure, with its cell estimated from like compounds, by learned potentials and a fit to DFT's volumes"}, "values": {"plasma_frequency_eV": 6.58, "rms_fermi_velocity_1e5_m_per_s": 15.7, "resistivity_times_mean_free_path_1e-16_ohm_m2": 18.7, "lowest_plasma_frequency_eV": 0.38, "highest_plasma_frequency_eV": 8.05, "resistivity_times_mean_free_path_along_best_axis_1e-16_ohm_m2": 12.5, "resistivity_times_mean_free_path_along_worst_axis_1e-16_ohm_m2": null}, "ground_state": {"method": "r²SCAN+rVV10", "program": "dft", "energy_above_hull_meV_per_atom": 65, "magnetic_order": "none"}, "notes_on_the_results": {"notes": ["The plasma frequency is 8.05 eV in the ab plane and 0.38 along c, with a root mean square of 6.58. On their own k-mesh, these sums have 0.27 states per eV and atom at the Fermi level.", "The resistivity times λ is 12.5 × 10⁻¹⁶ Ω m² in the ab plane and 1400 along c, with a harmonic mean of 18.7. A product of over 999 isn't given as a value, since it is only rough, and the k-mesh's noise can make it far too low."]}, "run_times": {"this_property": ["r²SCAN+rVV10 single point with band energies (6 atoms, 196 k-points, bands at 44 k-points): 13 s on 4 vCPUs (AMD EPYC).", "r²SCAN+rVV10 single point with band energies, 6 runs (6 atoms, 196 k-points): from 8 s (bands at 98 k-points) to 70 s (bands at 320 k-points) on 16 vCPUs, summing to 2.6 min.", "BoltzTraP2, band interpolation and Boltzmann transport, 4 runs (6 atoms, 6 bands): from 9 s (98 irreducible k-points) to 21 s (576 irreducible k-points) on 4 vCPUs (Intel Xeon), summing to 60 s.", "Together these used 47 vCPU-minutes."]}}